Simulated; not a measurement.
{"property": "how strain changes a point defect's energies", "host": "β-Si3N4", "formula": "Si3N4", "defect": "B on a site of Si paired with Ge on a site of Si", "symbol": "B_Si–Ge_Si", "method": "Plane-wave PAW DFT, in a supercell of 168 sites with one k-point away from Γ, Gaussian smearing of 0.01 eV and no symmetry, at 0 K and without vibrations, dispersion or spin–orbit coupling. Each charge starts from its own lowest site, structure and spin, which a search of many sites, rebonded shapes and random moves had found in r²SCAN and HSE06, without strain and with an older build. HSE06 relaxed the atoms to 0.005 eV/Å without strain, and to 0.01 at each strain of the series. DD-r²SCAN and r²SCAN each moved the atoms again, without strain. Each method has its own lattice and elastic constants, and its cutoff's middle is 510 eV in HSE06, 570 eV in DD-r²SCAN and 570 eV in r²SCAN. DD-r²SCAN is a dielectric-dependent global hybrid on r²SCAN, whose 24.8% of exact exchange is the inverse of r²SCAN's optical permittivity. Each relaxed cell was searched for lower electronic states, with an open shell's net spin held. A strained one starts from the unstrained structure and magnetic order, so another form may come lower under strain. Dipoles come from the stress less the perfect supercell's, averaged over the defect's own symmetry. Charged formation energies have Kumagai and Oba's correction, with r²SCAN's static permittivity and its slope in the strain. Their dipoles take the band edge's own slope, in place of the program's estimated offset.", "known_error": "Against measurements, and as a share of their mean size, HSE06 missed the volumes of 12 dopants in Si, Ge, GaAs and diamond by 20% on average, the pressure shifts of 16 levels in Si, Ge, GaAs and InP by 19%, and the traceless dipoles of 6 defects in Si and diamond by 26%, with every clear sign right. Most of those levels' shifts are largely the band's own. No other host was checked, and so no oxide or nitride.", "definitions": "Strain and stress are positive in tension. The conventional cell's a lies along x and its b in the plane of x and y, and tensors are listed as xx, yy, zz, yz, xz and xy. The elastic dipole is minus the formation energy's slope in the strain, with the atoms' chemical potentials fixed. The relaxation volume is that energy's slope in the pressure, where 1 Å³ is 6.24 meV/GPa. It's the crystal's change of volume at a fixed number of sites. An atom's listed neighbours are only its nearest, and may leave out bonds that are over about a tenth longer. A charged defect's values depend on where its electrons go, and have the Fermi level tied to the valence band's top unless they name the conduction band. Where a strain splits either edge, dipoles and slopes take its mean, while the series takes the highest valence state and the lowest conduction one. Under biaxial strain the crystal is a film on the named plane with a free face, and under uniaxial stress a bar along the named direction with free sides, both by linear elasticity. Slopes are for the printed orientation under each equivalent plane or direction. The series takes at each sign the one that lowers the energy most, as if the defect could turn. Each charge is oriented and turned by itself, so the difference of two charges' printed slopes needn't be a level's. The values hold only for the printed form and its copies under the host's symmetry. Any form on an unlike site or along an unlike bond wasn't strained, though it can lie close in energy and have slopes of the other sign.", "notes": ["By the search it can also take the charge -3, at which it wasn't strained.", "All the methods share a supercell and k-point that needn't have the host's symmetry. Where an unpaired electron has nearly equal orbitals to choose from, that can pick one or turn the dipole."], "host_crystal": {"space_group": "P6_3/m", "a_b_c_Å": {"HSE06": [7.598, 7.598, 2.903], "DD-r²SCAN": [7.566, 7.566, 2.892], "r²SCAN": [7.605, 7.605, 2.906]}, "volume_per_atom_Å3": {"HSE06": 10.36, "DD-r²SCAN": 10.24, "r²SCAN": 10.4}, "bulk_modulus_GPa": {"HSE06": 257, "DD-r²SCAN": 269, "r²SCAN": 254}, "elastic_constants_in_HSE06_GPa": {"C11": 439, "C12": 199, "C13": 116, "C33": 571, "C44": 109, "C66": 120}, "band_gap_eV": {"HSE06": 5.78, "DD-r²SCAN": 7.01, "r²SCAN": 4.99}, "gap_under_pressure_meV_per_GPa": {"HSE06": 13.8, "DD-r²SCAN": 14.1, "r²SCAN": 14.4}, "dipole_to_add_per_unit_charge_for_the_conduction_band_in_HSE06_eV": [-4.3, -4.3, 21.1, 0.0, 0.0, 0.0]}, "states": [{"charge": 0, "net_spin_μB": 1, "structure_in_HSE06": {"point_group_within_0.04_Å": "m", "in_words": "One Ge has 4 N at 1.81 to 1.89 Å, and lies on a site of Si, which in the perfect crystal has 4 neighbours at a mean 1.73 Å. One B has 4 N at 1.57 to 1.69 Å, and lies on a site of Si, which in the perfect crystal has 4 neighbours at a mean 1.73 Å. The largest moments, in μB, are 0.64 on N.", "nearest_atoms_Å": ["Ge -1.52 0.17 0.00", "B 1.52 -0.17 0.00", "N 1.22 1.38 0.00", "N 2.21 -0.64 -1.33", "N 2.21 -0.64 1.34", "N 0.01 -0.93 0.00", "N -1.60 1.12 -1.53", "N -1.60 1.12 1.53", "N -2.97 -0.94 0.00"]}, "Bader_charges_and_volumes_in_HSE06": "Ge +2.24 e and 8.0 Å³; B +2.26 e and 1.7 Å³; the perfect host's N -2.39 e and 15.7 Å³; the perfect host's Si +3.19 e and 3.2 Å³", "elastic_dipole_eV": {"HSE06": [-3.1, -1.5, -9.0, 0.0, 0.0, 0.5], "DD-r²SCAN": [-2.8, -1.4, -9.0, 0.0, 0.0, 0.6], "r²SCAN": [-3.2, -1.4, -8.8, 0.0, 0.0, 0.4]}, "relaxation_volume_Å3": {"HSE06": -2.7, "DD-r²SCAN": -2.5, "r²SCAN": -2.7}, "slopes_of_the_formation_energy": {"meV_per_%_of_biaxial_strain": {"(0 0 1)": {"HSE06": 10, "DD-r²SCAN": 6, "r²SCAN": 11}}, "meV_per_%_of_strain_under_uniaxial_stress": {"[1 0 0]": {"HSE06": 14, "DD-r²SCAN": 12, "r²SCAN": 16}, "[1 1 0]": {"HSE06": -9, "DD-r²SCAN": -11, "r²SCAN": -8}, "[0 1 0]": {"HSE06": 3, "DD-r²SCAN": 4, "r²SCAN": 2}}}}, {"charge": -1, "net_spin_μB": 0, "structure_in_HSE06": {"point_group_within_0.1_Å": "m", "in_words": "One Ge has 4 N at 1.80 to 1.85 Å, and lies on a site of Si, which in the perfect crystal has 4 neighbours at a mean 1.73 Å. One B has 4 N at 1.57 to 1.63 Å, and lies on a site of Si, which in the perfect crystal has 4 neighbours at a mean 1.73 Å.", "nearest_atoms_Å": ["Ge -1.44 0.18 0.00", "B 1.43 -0.19 0.00", "N 0.02 -0.88 0.00", "N 2.21 -0.60 -1.35", "N 2.21 -0.60 1.35", "N 1.20 1.43 0.00", "N -1.59 1.17 -1.53", "N -1.59 1.17 1.53", "N -2.96 -0.88 0.00"]}, "Bader_charges_and_volumes_in_HSE06": "Ge +2.24 e and 7.9 Å³; B +2.26 e and 1.7 Å³", "elastic_dipole_eV": {"HSE06": [-5.7, -4.6, -4.4, 0.0, 0.0, -0.1], "DD-r²SCAN": [-5.7, -4.6, -4.5, 0.0, 0.0, -0.2], "r²SCAN": [-5.2, -4.1, -4.2, 0.0, 0.0, -0.1]}, "relaxation_volume_Å3": {"HSE06": -3.1, "DD-r²SCAN": -2.9, "r²SCAN": -2.9}, "relaxation_volume_with_the_Fermi_level_at_the_conduction_band_Å3": {"HSE06": -5.3, "DD-r²SCAN": -5.2, "r²SCAN": -5.2}, "slopes_of_the_formation_energy": {"meV_per_%_of_biaxial_strain": {"(0 0 1)": {"HSE06": 85, "DD-r²SCAN": 85, "r²SCAN": 77}}, "meV_per_%_of_strain_under_uniaxial_stress": {"[1 0 0]": {"HSE06": 32, "DD-r²SCAN": 32, "r²SCAN": 30}, "[1 1 0]": {"HSE06": 22, "DD-r²SCAN": 23, "r²SCAN": 20}, "[0 1 0]": {"HSE06": 19, "DD-r²SCAN": 18, "r²SCAN": 17}}}}], "levels": [{"transition": "(0/-1)", "above_the_valence_band_eV": {"HSE06": 0.85, "DD-r²SCAN": 1.43, "r²SCAN": 0.38}, "growth_of_its_distance_from_the_valence_band_meV_per_GPa": {"HSE06": -2, "DD-r²SCAN": -3, "r²SCAN": -1}, "growth_of_its_distance_from_the_conduction_band_meV_per_GPa": {"HSE06": 16, "DD-r²SCAN": 17, "r²SCAN": 15}}], "agreement_of_the_methods": "Each of the defect's volumes and slopes has 3 methods. Of the 11 that aren't close to zero, they agree on every sign, and their range is a median 9% of the largest size.", "series_in_HSE06": {"hydrostatic_pressure": {"volume_change_%": [-1.5, 0.0, 1.5], "pressure_GPa": [3.96, 0.0, -3.74], "band_gap_eV": [5.837, 5.784, 5.731], "charge_0": {"change_in_formation_energy_meV": [-69, 0, 62], "mean_distance_from_Ge_to_its_4_nearest_N_Å": [1.823, 1.831, 1.839], "mean_distance_from_B_to_its_4_nearest_N_Å": [1.594, 1.604, 1.615]}, "charge_-1": {"change_in_formation_energy_meV": [-77, 0, 71], "mean_distance_from_Ge_to_its_4_nearest_N_Å": [1.819, 1.828, 1.837], "mean_distance_from_B_to_its_4_nearest_N_Å": [1.596, 1.606, 1.616]}, "(0/-1)_above_the_valence_band_eV": [0.838, 0.845, 0.854]}, "biaxial_strain_on_(0 0 1)": {"strain_%": [-2.0, -1.0, 0.0, 1.0, 2.0], "stress_GPa": [-12.24, -6.02, 0.0, 5.8, 11.34], "volume_change_per_unit_strain": 1.59, "band_gap_eV": [5.433, 5.61, 5.784, 5.918, 5.763], "rise_of_the_valence_top_beyond_its_mean_slope_meV": [2, 1, 0, 1, 4], "charge_0": {"change_in_formation_energy_meV": [-59, -20, 0, -1, -26], "mean_distance_from_Ge_to_its_4_nearest_N_Å": [1.814, 1.822, 1.831, 1.839, 1.847], "mean_distance_from_B_to_its_4_nearest_N_Å": [1.581, 1.592, 1.604, 1.618, 1.634]}, "charge_-1": {"change_in_formation_energy_meV": [-192, -90, 0, 78, 142], "mean_distance_from_Ge_to_its_4_nearest_N_Å": [1.81, 1.819, 1.828, 1.837, 1.847], "mean_distance_from_B_to_its_4_nearest_N_Å": [1.586, 1.596, 1.606, 1.617, 1.628]}, "(0/-1)_above_the_valence_band_eV": [0.712, 0.774, 0.845, 0.925, 1.013]}, "uniaxial_stress_along_[1 0 0]_unless_another_is_named": {"strain_%": [-1.0, 0.0, 1.0], "stress_GPa": [-3.38, 0.0, 3.43], "volume_change_per_unit_strain": 0.46, "band_gap_eV": [5.732, 5.784, 5.831], "charge_0": {"direction": ["[1 0 0]", null, "[1 1 0]"], "change_in_formation_energy_meV": [-17, 0, -11], "mean_distance_from_Ge_to_its_4_nearest_N_Å": [1.83, 1.831, 1.833], "mean_distance_from_B_to_its_4_nearest_N_Å": [1.6, 1.604, 1.608]}, "charge_-1": {"direction": ["[1 0 0]", null, "[0 1 0]"], "change_in_formation_energy_meV": [-35, 0, 16], "mean_distance_from_Ge_to_its_4_nearest_N_Å": [1.826, 1.828, 1.831], "mean_distance_from_B_to_its_4_nearest_N_Å": [1.604, 1.606, 1.61]}, "(0/-1)_above_the_valence_band_eV": [0.827, 0.845, 0.873]}}, "run_times": ["HSE06 relaxation and search for lower states of the perfect supercell, in the DFT code (168 atoms): 25 s on one H200.", "HSE06 relaxation and search for lower states, in the DFT code, 2 runs (168 atoms): 34 to 40 s each on one H100.", "HSE06 relaxations and searches for lower states under strain of the perfect supercell, in the DFT code, 4 runs (168 atoms): 36 to 72 s each on one H200.", "HSE06 relaxations and searches for lower states under strain of the perfect supercell, in the DFT code (168 atoms): 38 s on one H100.", "HSE06 relaxations and searches for lower states under strain, in the DFT code, 2 runs (168 atoms): 164 to 219 s each on one H100.", "DD-r²SCAN relaxation and search for lower states of the perfect supercell, in the DFT code (168 atoms): 33 s on one H100.", "DD-r²SCAN relaxation and search for lower states, in the DFT code, 2 runs (168 atoms): 33 s each on one H100.", "r²SCAN relaxation and search for lower states of the perfect supercell, in the DFT code (168 atoms): 95 s on 8 vCPUs (AMD EPYC).", "r²SCAN relaxation and search for lower states, in the DFT code, 2 runs (168 atoms): 130 to 312 s each on 8 vCPUs (AMD EPYC 9755, Intel Xeon)."]}